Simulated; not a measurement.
{"formula": "VCo2Pt6", "space_group": "Fmmm", "property": "orbital make-up of the electronic states", "method": {"name": "r²SCAN, with Löwdin's projections of the states", "program": "our DFT code", "known_error": "In our tests on 61 crystals, our DFT code and VASP agreed within 0.05 eV on a centre and 1 point on a share nine times in ten, but another choice of orbitals often changes a share by 10 to 60% of itself, and typically moves a centre by 0.1 eV, or by 0.3 for an early metal's d and 0.7 for a metal's p."}, "notes": ["Our DFT code projects the states on free atoms' orbitals, made orthogonal by Löwdin's method, and our own script averages over energy, so counts and shares are approximate.", "A shell's centre is the mean energy of the middle 80% of its filled states, over all its element's atoms, and its marks are the means around their 10% and 90% points. Its count includes its share of the bonds, so a formally empty shell has one too.", "Energies are from the Fermi level, and states are counted down to −12 eV, or −17 for V 3d. A shell may have gaps between its marks, so its centre is a mean and needn't be a level. Weight in a distant band can pull a mark far out, and the centre too.", "Densities of states are of both spins, and are converged to about 5%, except beside narrow peaks and in dips. Those at the Fermi level are averaged over about 0.1 eV, so beside a steep edge they take in its tail.", "The rest of the states lies in shells that aren't named, such as most elements' outer s, or in no orbital, as between the atoms. Most metals' empty p shells aren't projected on, so their neighbours' counts and shares take in part of that weight.", "These states are calculated without spin–orbit coupling, which would split Pt 5d.", "The remaining notes are on the crystal's structure and ground state.", "r²SCAN can give a metal moments that are too large, or that the real one lacks, and can choose the wrong order."], "structure": {"cell": {"a": 3.848, "b": 11.467, "c": 11.554}, "sites": [["V", "4a", 0, 0, 0], ["Co", "8i", 0, 0, 0.3346], ["Pt", "8h", 0, 0.3441, 0], ["Pt", "16m", 0, 0.1565, 0.1666]], "relaxed_in": "r²SCAN", "starting_structure": "a guess, made by putting other elements into another crystal's structure, and relaxing or resizing it with learned potentials"}, "values": {"filled_shells": {"V 3d": {"electrons_per_atom": 3.8, "centre_eV": -2.82, "lower_mark_eV": -5.8, "upper_mark_eV": -0.5}, "Co 3d": {"electrons_per_atom": 7.6, "centre_eV": -2.83, "lower_mark_eV": -5.2, "upper_mark_eV": -0.8}, "Pt 5d": {"electrons_per_atom": 9.0, "centre_eV": -3.74, "lower_mark_eV": -6.2, "upper_mark_eV": -1.2}}, "states_at_the_fermi_level_per_eV_per_atom": 0.61, "mean_states_per_eV_per_atom_in_ranges_from_the_fermi_level": {"−1.5 to 0 eV": 0.95, "−0.3 to 0 eV": 0.52, "0 to 0.3 eV": 0.7, "0 to 1.5 eV": 0.97}, "shares_at_the_fermi_level_percent": {"Pt 5d": 40, "Co 3d": 27, "V 3d": 19, "the rest": 14}, "states_at_the_fermi_level_per_eV_per_atom_of_its_element": {"V 3d": 1.05, "Co 3d": 0.73, "Pt 5d": 0.37}}, "ground_state": {"method": "r²SCAN", "program": "our DFT code", "energy_above_hull_meV_per_atom": 0, "magnetic_order": "ferrimagnetic"}, "notes_on_the_results": {"notes": ["Within 1.5 eV of the Fermi level the density of states, per eV and atom and averaged over about 0.1 eV, is highest (1.35) at +0.90 eV. Within 1.5 eV of the Fermi level it is lowest (0.50) at −0.20 eV."]}, "run_times": {"this_property": ["Our DFT code, r²SCAN single point with density of states (9 atoms, 10×10×10 k-mesh, 19×19×19 k-mesh for the density of states, spin-polarised): 2.4 min on 16 vCPUs (AMD EPYC)."]}}